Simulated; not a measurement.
{"material": "P6₃/mmc BaNiO₃(11-20) on F-43m CdTe(110)", "family": "junctions of semiconductors and insulators", "design": {"substrate": "CdTe", "film": "BaNiO3", "fit": 1}, "method": "One abrupt interface between two stoichiometric slabs in vacuum, at 0 K, with the film strained to the substrate. Indices are on the axes of each space group's standard setting. Each crystal was relaxed beforehand in r²SCAN+rVV10 in VASP. The learned potential PET-MAD ranked its faces and endings, and with D3 chose the arrangement, and but for magnetic metals and some other magnets set the film's thinning and inner displacements and each slab's far face, which DFT holds as they are. r²SCAN+rVV10 in our DFT code (PAW, 480 eV, dipole correction) relaxed up to 6 Å on each side of the interface, and the same atoms of each slab alone, for up to three pairs of endings. The values are those of the pair with the highest work of separation less the cost of its two cuts, which is the potential's less what the bare slabs gain in DFT. Band edges are those of the unstrained bulk crystals in HSE06, plus any spin–orbit shift from r²SCAN in VASP, lined up by the atoms' potentials in each slab's middle, and followed to the interface along any field there.", "check_against_measurements": {"summary": "The valence offsets were compared with published measurements on 103 pairs, whatever face was measured, and the conduction offsets on 40, many of them derived from measured gaps. They were 0.91 and 0.93 eV off (root mean square). Half of the valence offsets were within 0.38 eV, but 19 missed by over 1 eV, and the worst by 3.9 eV. Sorted afterwards, those with a face that is said to be made neutral by a partly filled plane, or with a warning of a field, did no better than predicting no change, and those with a gap of over 6 eV were about 1.2 eV off. The work and the dipole are unchecked. About a fifth of the library was added after this comparison: most of its magnets, ordered alloys and semimetals, every crystal of over 24 atoms, and those with Pr, Nd or a noble gas.", "properties": {"valence offset": {"bar": "missed, with a mean error in a change of 0.92 eV, against a bar of 0.35 and 1.76 for predicting no change", "least_change_taken_as_resolved": "0.95 eV"}, "conduction offset": {"bar": "missed, with a mean error in a change of 0.70 eV, against a bar of 0.35 and 1.42 for predicting no change", "least_change_taken_as_resolved": "0.95 eV"}}}, "known_limit": "Our DFT code often warns that a k-mesh, which is shifted off Γ, lacks the crystal's symmetry. For 107 bulk crystals with that warning, the HSE06 gaps were within 0.1 eV of VASP's. Its effect on the slabs is untested.", "warnings": ["Nothing tests how far the two crystals would react in time, or whether this interface could be grown. Other faces, endings or oxygen contents can give very different values."], "caution": "Some of these results are doubtful; see the notes after them.", "substrate": {"formula": "CdTe", "space_group": "F-43m", "lattice_lengths_A": [6.527, 6.527, 6.527], "face": "(110)", "cells_in_the_ending": 1, "outer_planes_before_relaxing": "CdTe, CdTe at 2.3 Å", "on_the_relaxed_bare_face": "each element's outermost atom lies at a depth of 0.0 Å for Te and 0.8 Å for Cd", "hse06_gap_eV": 1.29, "r2scan_rvv10_gap_without_spin_orbit_coupling_eV": 1.17, "spin_orbit_coupling_included": true, "bare_ionisation_energy_eV": 5.45, "bare_electron_affinity_eV": 4.16}, "film": {"formula": "BaNiO3", "space_group": "P6_3/mmc", "lattice_lengths_A": [5.616, 5.616, 4.764], "face": "(11-20)", "cells_in_the_ending": 1, "outer_planes_before_relaxing": "O₂, Ba₂Ni₂O₂ at 1.2 Å, O₂ at 2.5 Å, O₂ at 2.8 Å", "on_the_relaxed_bare_face": "each element's outermost atom lies at a depth of 0.0 Å for O, 1.2 Å for Ni and 1.2 Å for Ba", "note": "The lattice lengths are the unstrained crystal's, and the bare levels the strained film's.", "hse06_gap_eV": 3.2, "r2scan_rvv10_gap_without_spin_orbit_coupling_eV": 1.62, "spin_orbit_coupling_included": true, "bare_ionisation_energy_eV": 7.12, "bare_electron_affinity_eV": 3.93}, "fit": "2 cells of BaNiO₃(11-20) on 3 of CdTe(110), with [0001] along [1-10], in 90.4 Å² and 220 atoms; the film is strained by +0.7% and −3.1% in the plane and +0.5% along its normal", "values": {"valence_offset_eV": -1.35, "conduction_offset_eV": 0.55, "work_of_separation_J_per_m2": 0.48, "shortest_distance_across_A": 1.99, "interface_dipole_eV": 0.32, "alignment": "straddling (type I), with the lower conduction edge in CdTe and the higher valence edge in CdTe"}, "standard_errors": {}, "definitions": {"valence_offset_eV": "The film's valence edge less the substrate's.", "conduction_offset_eV": "The film's conduction edge less the substrate's.", "work_of_separation_J_per_m2": "The energy to part the interface into two relaxed slabs, with the film still strained.", "shortest_distance_across_A": "The shortest distance between an atom of the substrate and one of the film.", "interface_dipole_eV": "How far joining raises the film's levels against the substrate's, from where a common vacuum level puts them."}, "search": ["the learned potential PET-MAD, with D3's dispersion, relaxed 32 placings, and has a work of separation of 0.66 J/m² for this one", "CdTe ends, before relaxing and in one cell of its face, in CdTe, CdTe at 2.3 Å", "BaNiO₃ ends, before relaxing and in one cell of its face, in O₂, Ba₂Ni₂O₂ at 1.2 Å, O₂ at 2.5 Å, O₂ at 2.8 Å"], "other_endings": [], "bonding": "shortest distance across 1.99 Å (O–Te, the film's atom first); contacts within 1.17 times their covalent radii and 0.7 Å of both atoms' shortest: O–Te 1.1 per nm² at 1.99 Å, O–Cd 4.4 per nm² at 2.18–2.45 Å, Ni–Cd 1.1 per nm² at 2.91 Å, Ba–Te 5.5 per nm² at 3.54–3.87 Å, Ba–Cd 1.1 per nm² at 4.02 Å", "structure": {"cell_A": [[4.615, 0.0, 0.0], [0.0, 19.581, 0.0], [0.0, 0.0, 60.48]], "symbols": "Cd Te Cd Te Cd Te Cd Te Cd Te Cd Te Cd Te Cd Te Cd Te Cd Te Cd Te Cd Te Cd Te Cd Te Cd Te Cd Te Cd Te Cd Te Cd Te Cd Te Cd Te Cd Te Cd Te Cd Te Cd Te Cd Te Cd Te Cd Te Cd Te Cd Te O O Ba Ba Ni Ni O O O O O O Ba Ba Ni Ni O O O O O O Ba Ba Ni Ni O O O O O O Ba Ba Ni Ni O O O O O O Ba Ba Ni Ni O O O O O O Ba Ba Ni Ni O O O O O O Ba Ba Ni Ni O O O O O O Ba Ba Ni Ni O O O O O O Ba Ba Ni Ni O O O O O O Ba Ba Ni Ni O O O O O O Ba Ba Ni Ni O O O O O O Ba Ba Ni Ni O O O O O O Ba Ba Ni Ni O O O O O O Ba Ba Ni Ni O O O O O O Ba Ba Ni Ni O O O O O O Ba Ba Ni Ni O O O O", "substrate_atoms": 60, "positions_from_the_learned_potential_A": [[2.3, 3.73, 8.66], [4.61, 5.04, 7.86], [4.61, 19.51, 10.28], [2.3, 1.58, 10.41], [2.31, 3.26, 12.67], [0.0, 4.9, 12.67], [0.0, 6.53, 14.98], [2.31, 1.63, 14.98], [2.31, 3.26, 17.28], [0.0, 4.9, 17.28], [0.0, 0.0, 19.59], [2.31, 1.63, 19.59], [2.31, 3.26, 21.9], [0.0, 4.9, 21.9], [0.0, 0.0, 24.21], [2.31, 1.63, 24.21], [2.2, 3.36, 26.48], [4.5, 4.95, 26.6], [4.34, 0.61, 27.97], [2.04, 1.74, 28.89], [2.3, 10.26, 8.66], [4.61, 11.57, 7.86], [4.61, 6.46, 10.28], [2.3, 8.11, 10.41], [2.31, 9.79, 12.67], [0.0, 11.42, 12.67], [0.0, 13.05, 14.98], [2.31, 8.16, 14.98], [2.31, 9.79, 17.28], [0.0, 11.42, 17.28], [0.0, 6.53, 19.59], [2.31, 8.16, 19.59], [2.31, 9.79, 21.9], [0.0, 11.42, 21.9], [0.0, 6.53, 24.21], [2.31, 8.16, 24.21], [2.46, 9.52, 26.73], [0.18, 11.29, 26.39], [3.95, 5.9, 29.27], [3.79, 8.69, 29.04], [2.3, 16.79, 8.66], [4.61, 18.09, 7.86], [4.61, 12.99, 10.28], [2.3, 14.63, 10.41], [2.31, 16.32, 12.67], [0.0, 17.95, 12.67], [0.0, 19.58, 14.98], [2.31, 14.69, 14.98], [2.31, 16.32, 17.28], [0.0, 17.95, 17.28], [0.0, 13.05, 19.59], [2.31, 14.69, 19.59], [2.31, 16.32, 21.9], [0.0, 17.95, 21.9], [0.0, 13.05, 24.21], [2.31, 14.69, 24.21], [2.32, 16.47, 26.31], [4.61, 17.94, 26.45], [4.33, 13.11, 28.34], [2.05, 14.67, 28.41], [1.85, 0.53, 52.62], [4.16, 8.86, 52.62], [1.86, 2.8, 51.37], [4.16, 6.6, 51.38], [3.01, 9.59, 51.43], [0.7, 9.59, 51.43], [4.16, 1.28, 51.4], [1.85, 8.11, 51.4], [4.16, 8.84, 50.12], [1.85, 0.55, 50.12], [1.86, 5.42, 50.04], [4.17, 3.97, 50.04], [1.86, 8.0, 48.61], [4.17, 1.39, 48.61], [3.02, 4.69, 48.76], [0.71, 4.69, 48.76], [4.17, 6.15, 48.74], [1.86, 3.24, 48.74], [4.17, 3.98, 47.49], [1.86, 5.41, 47.49], [1.86, 0.52, 47.08], [4.17, 8.87, 47.08], [1.86, 3.06, 45.82], [4.17, 6.33, 45.81], [3.02, 9.59, 45.82], [0.71, 9.59, 45.82], [4.17, 1.25, 45.81], [1.86, 8.14, 45.82], [4.17, 8.87, 44.55], [1.86, 0.52, 44.55], [1.86, 5.42, 44.25], [4.17, 3.97, 44.26], [1.86, 7.96, 42.99], [4.17, 1.43, 42.99], [3.02, 4.7, 42.99], [0.71, 4.69, 42.99], [4.17, 6.14, 42.99], [1.86, 3.25, 42.99], [4.17, 3.98, 41.73], [1.86, 5.42, 41.73], [1.86, 0.52, 41.43], [4.17, 8.87, 41.43], [1.86, 3.06, 40.17], [4.17, 6.33, 40.17], [3.02, 9.59, 40.17], [0.71, 9.59, 40.17], [4.17, 1.25, 40.17], [1.86, 8.14, 40.17], [4.17, 8.87, 38.9], [1.86, 0.52, 38.91], [1.86, 5.42, 38.61], [4.17, 3.97, 38.61], [1.86, 7.96, 37.35], [4.17, 1.43, 37.34], [3.02, 4.7, 37.35], [0.71, 4.69, 37.35], [4.17, 6.14, 37.34], [1.86, 3.25, 37.35], [4.17, 3.98, 36.08], [1.86, 5.42, 36.08], [1.89, 0.5, 35.67], [4.14, 8.88, 35.73], [1.86, 3.09, 34.58], [4.14, 6.32, 34.57], [2.99, 9.59, 34.46], [0.68, 9.59, 34.47], [4.2, 1.25, 34.44], [1.84, 8.14, 34.48], [4.14, 8.86, 33.19], [1.89, 0.51, 33.12], [1.83, 5.46, 33.01], [4.14, 3.98, 33.02], [1.75, 7.82, 31.78], [4.21, 1.67, 31.81], [2.98, 4.7, 31.74], [0.69, 4.71, 31.73], [4.14, 6.18, 31.69], [1.83, 3.25, 31.81], [4.14, 4.01, 30.47], [1.84, 5.46, 30.46], [1.85, 10.32, 52.62], [4.16, 18.65, 52.62], [1.86, 12.59, 51.37], [4.16, 16.39, 51.38], [3.01, 19.38, 51.43], [0.7, 19.38, 51.43], [4.16, 11.07, 51.4], [1.85, 17.9, 51.4], [4.16, 18.63, 50.12], [1.85, 10.34, 50.12], [1.86, 15.21, 50.04], [4.17, 13.76, 50.04], [1.86, 17.79, 48.61], [4.17, 11.18, 48.61], [3.02, 14.49, 48.76], [0.71, 14.49, 48.76], [4.17, 15.94, 48.74], [1.86, 13.03, 48.74], [4.17, 13.77, 47.49], [1.86, 15.2, 47.49], [1.86, 10.31, 47.08], [4.17, 18.66, 47.08], [1.86, 12.85, 45.82], [4.17, 16.12, 45.81], [3.02, 19.38, 45.82], [0.71, 19.38, 45.82], [4.17, 11.04, 45.81], [1.86, 17.93, 45.82], [4.17, 18.66, 44.55], [1.86, 10.31, 44.55], [1.86, 15.21, 44.25], [4.17, 13.76, 44.26], [1.86, 17.75, 42.99], [4.17, 11.22, 42.99], [3.02, 14.49, 42.99], [0.71, 14.49, 42.99], [4.17, 15.93, 42.99], [1.86, 13.04, 42.99], [4.17, 13.77, 41.73], [1.86, 15.21, 41.73], [1.86, 10.31, 41.43], [4.17, 18.66, 41.43], [1.86, 12.85, 40.17], [4.17, 16.12, 40.17], [3.02, 19.38, 40.17], [0.71, 19.38, 40.17], [4.17, 11.04, 40.17], [1.86, 17.93, 40.17], [4.17, 18.66, 38.9], [1.86, 10.31, 38.91], [1.86, 15.21, 38.61], [4.17, 13.76, 38.61], [1.86, 17.75, 37.35], [4.17, 11.22, 37.34], [3.02, 14.49, 37.35], [0.71, 14.49, 37.35], [4.17, 15.93, 37.34], [1.86, 13.04, 37.35], [4.17, 13.77, 36.08], [1.86, 15.21, 36.08], [1.84, 10.32, 35.72], [4.2, 18.65, 35.66], [1.88, 12.86, 34.56], [4.2, 16.08, 34.55], [3.04, 19.37, 34.41], [0.73, 19.37, 34.41], [4.15, 11.05, 34.46], [1.89, 17.9, 34.41], [4.2, 18.65, 33.1], [1.84, 10.31, 33.17], [1.99, 15.2, 32.91], [4.29, 13.73, 32.97], [1.91, 17.57, 31.8], [4.16, 11.29, 31.81], [3.15, 14.42, 31.67], [0.83, 14.41, 31.68], [4.3, 15.91, 31.68], [1.99, 12.96, 31.71], [4.3, 13.59, 30.47], [2.01, 15.23, 30.36]], "relaxed_positions_A": [[2.3, 3.73, 8.66], [4.61, 5.04, 7.86], [4.61, 19.51, 10.28], [2.3, 1.58, 10.41], [2.31, 3.26, 12.67], [0.0, 4.9, 12.67], [0.0, 6.53, 14.98], [2.31, 1.63, 14.98], [2.31, 3.26, 17.28], [0.0, 4.9, 17.28], [0.0, 0.0, 19.59], [2.31, 1.63, 19.59], [2.31, 3.26, 21.9], [0.0, 4.9, 21.9], [0.0, 0.0, 24.21], [2.31, 1.63, 24.21], [2.2, 3.36, 26.47], [4.51, 4.95, 26.59], [4.33, 0.65, 27.95], [2.04, 1.78, 28.91], [2.3, 10.26, 8.66], [4.61, 11.57, 7.86], [4.61, 6.46, 10.28], [2.3, 8.11, 10.41], [2.31, 9.79, 12.67], [0.0, 11.42, 12.67], [0.0, 13.05, 14.98], [2.31, 8.16, 14.98], [2.31, 9.79, 17.28], [0.0, 11.42, 17.28], [0.0, 6.53, 19.59], [2.31, 8.16, 19.59], [2.31, 9.79, 21.9], [0.0, 11.42, 21.9], [0.0, 6.53, 24.21], [2.31, 8.16, 24.21], [2.47, 9.56, 26.74], [0.17, 11.31, 26.39], [3.93, 5.9, 29.28], [3.79, 8.69, 29.04], [2.3, 16.79, 8.66], [4.61, 18.09, 7.86], [4.61, 12.99, 10.28], [2.3, 14.63, 10.41], [2.31, 16.32, 12.67], [0.0, 17.95, 12.67], [0.0, 19.58, 14.98], [2.31, 14.69, 14.98], [2.31, 16.32, 17.28], [0.0, 17.95, 17.28], [0.0, 13.05, 19.59], [2.31, 14.69, 19.59], [2.31, 16.32, 21.9], [0.0, 17.95, 21.9], [0.0, 13.05, 24.21], [2.31, 14.69, 24.21], [2.36, 16.47, 26.32], [4.64, 17.97, 26.47], [4.32, 13.14, 28.39], [2.03, 14.7, 28.43], [1.86, 0.51, 52.62], [4.16, 8.84, 52.62], [1.87, 2.78, 51.37], [4.17, 6.58, 51.37], [3.01, 9.57, 51.43], [0.7, 9.57, 51.43], [4.17, 1.26, 51.39], [1.86, 8.09, 51.39], [4.17, 8.82, 50.11], [1.86, 0.54, 50.12], [1.87, 5.4, 50.04], [4.17, 3.95, 50.04], [1.86, 7.98, 48.61], [4.18, 1.37, 48.61], [3.02, 4.68, 48.75], [0.71, 4.68, 48.75], [4.18, 6.14, 48.73], [1.87, 3.22, 48.74], [4.18, 3.96, 47.49], [1.87, 5.39, 47.49], [1.87, 0.5, 47.07], [4.17, 8.85, 47.07], [1.87, 3.04, 45.81], [4.18, 6.31, 45.81], [3.02, 9.57, 45.81], [0.71, 9.57, 45.81], [4.18, 1.23, 45.81], [1.87, 8.12, 45.81], [4.17, 8.85, 44.55], [1.87, 0.5, 44.55], [1.87, 5.4, 44.25], [4.17, 3.96, 44.25], [1.87, 7.94, 42.99], [4.18, 1.42, 42.99], [3.02, 4.68, 42.99], [0.71, 4.68, 42.99], [4.18, 6.13, 42.99], [1.87, 3.23, 42.99], [4.17, 3.96, 41.72], [1.87, 5.4, 41.72], [1.87, 0.5, 41.43], [4.17, 8.85, 41.43], [1.87, 3.04, 40.17], [4.18, 6.31, 40.16], [3.02, 9.57, 40.16], [0.71, 9.57, 40.16], [4.18, 1.23, 40.16], [1.87, 8.12, 40.17], [4.17, 8.85, 38.9], [1.87, 0.5, 38.9], [1.87, 5.4, 38.6], [4.17, 3.96, 38.6], [1.87, 7.94, 37.34], [4.18, 1.42, 37.34], [3.02, 4.68, 37.34], [0.71, 4.68, 37.34], [4.18, 6.13, 37.34], [1.87, 3.23, 37.34], [4.17, 3.96, 36.08], [1.87, 5.4, 36.08], [1.89, 0.49, 35.7], [4.15, 8.85, 35.76], [1.87, 3.07, 34.58], [4.15, 6.31, 34.56], [2.99, 9.57, 34.49], [0.68, 9.57, 34.49], [4.2, 1.25, 34.47], [1.84, 8.11, 34.51], [4.14, 8.83, 33.22], [1.89, 0.51, 33.14], [1.84, 5.44, 33.02], [4.15, 3.97, 33.03], [1.75, 7.83, 31.8], [4.21, 1.63, 31.85], [2.99, 4.7, 31.76], [0.7, 4.7, 31.74], [4.15, 6.16, 31.71], [1.84, 3.25, 31.82], [4.15, 4.0, 30.5], [1.86, 5.45, 30.48], [1.86, 10.3, 52.62], [4.16, 18.63, 52.62], [1.87, 12.57, 51.37], [4.17, 16.37, 51.37], [3.01, 19.36, 51.43], [0.7, 19.36, 51.43], [4.17, 11.05, 51.39], [1.86, 17.88, 51.39], [4.17, 18.61, 50.11], [1.86, 10.33, 50.12], [1.87, 15.19, 50.04], [4.17, 13.74, 50.04], [1.86, 17.77, 48.61], [4.18, 11.16, 48.61], [3.02, 14.47, 48.75], [0.71, 14.47, 48.75], [4.18, 15.93, 48.73], [1.87, 13.01, 48.74], [4.18, 13.75, 47.49], [1.87, 15.18, 47.49], [1.87, 10.29, 47.07], [4.17, 18.64, 47.07], [1.87, 12.83, 45.81], [4.18, 16.1, 45.81], [3.02, 19.36, 45.81], [0.71, 19.36, 45.81], [4.18, 11.02, 45.81], [1.87, 17.91, 45.81], [4.17, 18.64, 44.55], [1.87, 10.29, 44.55], [1.87, 15.19, 44.25], [4.17, 13.75, 44.25], [1.87, 17.73, 42.99], [4.18, 11.21, 42.99], [3.02, 14.47, 42.99], [0.71, 14.47, 42.99], [4.18, 15.92, 42.99], [1.87, 13.02, 42.99], [4.17, 13.75, 41.72], [1.87, 15.19, 41.72], [1.87, 10.29, 41.43], [4.17, 18.64, 41.43], [1.87, 12.83, 40.17], [4.18, 16.1, 40.16], [3.02, 19.36, 40.16], [0.71, 19.36, 40.16], [4.18, 11.02, 40.16], [1.87, 17.91, 40.17], [4.17, 18.64, 38.9], [1.87, 10.29, 38.9], [1.87, 15.19, 38.6], [4.17, 13.75, 38.6], [1.87, 17.73, 37.34], [4.18, 11.21, 37.34], [3.02, 14.47, 37.34], [0.71, 14.47, 37.34], [4.18, 15.92, 37.34], [1.87, 13.02, 37.34], [4.17, 13.75, 36.08], [1.87, 15.19, 36.08], [1.84, 10.29, 35.75], [4.2, 18.63, 35.69], [1.89, 12.86, 34.53], [4.21, 16.06, 34.53], [3.04, 19.36, 34.43], [0.74, 19.36, 34.43], [4.15, 11.02, 34.5], [1.89, 17.89, 34.44], [4.2, 18.64, 33.12], [1.84, 10.29, 33.2], [1.97, 15.2, 32.93], [4.26, 13.67, 33.08], [1.91, 17.54, 31.81], [4.17, 11.31, 31.84], [3.14, 14.41, 31.72], [0.81, 14.41, 31.72], [4.29, 15.89, 31.72], [1.97, 12.96, 31.73], [4.29, 13.59, 30.52], [2.0, 15.25, 30.34]], "largest_force_eV_per_A": 0.074}, "notes_on_the_results": {"warnings": ["Alone, the slab of BaNiO₃ has states deep in its gap, as a face that isn't fully reconstructed does. Its bare levels, the dipole and the work may therefore be far from a real surface's, and so may the line-up where the crystals hardly bond.", "The joined cell has next to no gap in r²SCAN, so the offsets depend on how the states there are filled.", "The joined cell has rearranged, moving an atom of Te in CdTe by 1.6 Å, and another search could end elsewhere."]}, "run_times": ["structure search with the learned potential PET-MAD and D3 (220 atoms): 476 s on 16 vCPUs (AMD EPYC).", "r²SCAN+rVV10 potentials and edges of a bulk crystal in our DFT code, 2 runs (2 to 10 atoms): 4 to 5 s each on 16 vCPUs (AMD EPYC).", "HSE06 band edges of a bulk crystal in our DFT code, 2 runs (2 to 10 atoms): 9 s each on 16 vCPUs (AMD EPYC).", "r²SCAN+rVV10 relaxation of a slab in our DFT code, 3 runs (60 to 220 atoms): 45 to 1,930 s each on 16 vCPUs (AMD EPYC).", "r²SCAN+rVV10 single point of a slab in our DFT code (220 atoms): 490 s on 60 vCPUs (AMD EPYC).", "r²SCAN+rVV10 single point of a slab in our DFT code, 2 runs (60 to 160 atoms): 93 to 215 s each on 16 vCPUs (Intel Xeon)."]}